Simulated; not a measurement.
{"material": "P-3m1 HfSe₂(0001) on R-3m MgAl₂Se₄(0001)", "family": "junctions of semiconductors and insulators", "design": {"substrate": "MgAl2Se4", "film": "HfSe2", "fit": 1}, "method": "One abrupt interface between two stoichiometric slabs in vacuum, at 0 K, with the film strained to the substrate. Indices are on the axes of each space group's standard setting. Each crystal was relaxed beforehand in r²SCAN+rVV10 in VASP. The learned potential PET-MAD ranked its faces and endings, and with D3 chose the arrangement, and but for magnetic metals and some other magnets set the film's thinning and inner displacements and each slab's far face, which DFT holds as they are. r²SCAN+rVV10 in our DFT code (PAW, 480 eV, dipole correction) relaxed up to 6 Å on each side of the interface, and the same atoms of each slab alone, for up to three pairs of endings. The values are those of the pair with the highest work of separation less the cost of its two cuts, which is the potential's less what the bare slabs gain in DFT. Band edges are those of the unstrained bulk crystals in HSE06, plus any spin–orbit shift from r²SCAN in VASP, lined up by the atoms' potentials in each slab's middle, and followed to the interface along any field there.", "check_against_measurements": {"summary": "The valence offsets were compared with published measurements on 103 pairs, whatever face was measured, and the conduction offsets on 40, many of them derived from measured gaps. They were 0.91 and 0.93 eV off (root mean square). Half of the valence offsets were within 0.38 eV, but 19 missed by over 1 eV, and the worst by 3.9 eV. Sorted afterwards, those with a face that is said to be made neutral by a partly filled plane, or with a warning of a field, did no better than predicting no change, and those with a gap of over 6 eV were about 1.2 eV off. The work and the dipole are unchecked. About a fifth of the library was added after this comparison: most of its magnets, ordered alloys and semimetals, every crystal of over 24 atoms, and those with Pr, Nd or a noble gas.", "properties": {"valence offset": {"bar": "missed, with a mean error in a change of 0.92 eV, against a bar of 0.35 and 1.76 for predicting no change", "least_change_taken_as_resolved": "0.95 eV"}, "conduction offset": {"bar": "missed, with a mean error in a change of 0.70 eV, against a bar of 0.35 and 1.42 for predicting no change", "least_change_taken_as_resolved": "0.95 eV"}}}, "known_limit": "Our DFT code often warns that a k-mesh, which is shifted off Γ, lacks the crystal's symmetry. For 107 bulk crystals with that warning, the HSE06 gaps were within 0.1 eV of VASP's. Its effect on the slabs is untested.", "warnings": ["Nothing tests how far the two crystals would react in time, or whether this interface could be grown. Other faces, endings or oxygen contents can give very different values."], "substrate": {"formula": "MgAl2Se4", "space_group": "R-3m", "lattice_lengths_A": [3.874, 3.874, 38.571], "face": "(0001)", "cells_in_the_ending": 1, "outer_planes_before_relaxing": "Se, Al at 1.1 Å", "on_the_relaxed_bare_face": "each element's outermost atom lies at a depth of 0.0 Å for Se, 1.1 Å for Al and 4.8 Å for Mg", "hse06_gap_eV": 1.96, "r2scan_rvv10_gap_without_spin_orbit_coupling_eV": 1.75, "spin_orbit_coupling_included": true, "bare_ionisation_energy_eV": 5.38, "bare_electron_affinity_eV": 3.42}, "film": {"formula": "HfSe2", "space_group": "P-3m1", "lattice_lengths_A": [3.755, 3.755, 6.19], "face": "(0001)", "cells_in_the_ending": 1, "outer_planes_before_relaxing": "Se, Hf at 1.6 Å", "on_the_relaxed_bare_face": "each element's outermost atom lies at a depth of 0.0 Å for Se and 1.5 Å for Hf", "note": "The lattice lengths are the unstrained crystal's, and the bare levels the strained film's.", "hse06_gap_eV": 1.0, "r2scan_rvv10_gap_without_spin_orbit_coupling_eV": 0.78, "spin_orbit_coupling_included": true, "bare_ionisation_energy_eV": 6.01, "bare_electron_affinity_eV": 5.01}, "fit": "1 cell of HfSe₂(0001) on 1 of MgAl₂Se₄(0001), with [1-210] along [1-210], in 13.0 Å² and 26 atoms; the film is strained by +3.2% and +3.2% in the plane and −2.1% along its normal", "values": {"valence_offset_eV": -0.58, "conduction_offset_eV": -1.54, "work_of_separation_J_per_m2": 0.27, "shortest_distance_across_A": 3.88, "interface_dipole_eV": 0.04, "alignment": "staggered (type II), with the lower conduction edge in HfSe₂ and the higher valence edge in MgAl₂Se₄"}, "standard_errors": {}, "definitions": {"valence_offset_eV": "The film's valence edge less the substrate's.", "conduction_offset_eV": "The film's conduction edge less the substrate's.", "work_of_separation_J_per_m2": "The energy to part the interface into two relaxed slabs, with the film still strained.", "shortest_distance_across_A": "The shortest distance between an atom of the substrate and one of the film.", "interface_dipole_eV": "How far joining raises the film's levels against the substrate's, from where a common vacuum level puts them."}, "search": ["the learned potential PET-MAD, with D3's dispersion, relaxed 32 placings, and has a work of separation of 0.29 J/m² for this one", "MgAl₂Se₄ ends, before relaxing and in one cell of its face, in Se, Al at 1.1 Å", "HfSe₂ ends, before relaxing and in one cell of its face, in Se, Hf at 1.6 Å"], "other_endings": [], "bonding": "shortest distance across 3.88 Å (Se–Se, the film's atom first); contacts within 1.17 times their covalent radii and 0.7 Å of both atoms' shortest: none", "structure": {"cell_A": [[3.874, 0.0, 0.0], [-1.937, 3.355, 0.0], [0.0, 0.0, 60.48]], "symbols": "Se Al Se Mg Se Al Se Se Al Se Mg Se Al Se Se Hf Se Se Hf Se Se Hf Se Se Hf Se", "substrate_atoms": 14, "positions_from_the_learned_potential_A": [[1.94, 1.1, 6.82], [0.0, 2.22, 7.88], [0.0, 2.24, 10.16], [1.94, 1.12, 11.6], [1.94, 3.36, 13.03], [-0.0, 0.0, 15.31], [1.94, 1.12, 16.37], [1.94, 3.36, 19.68], [1.94, 1.12, 20.74], [1.94, 1.12, 23.02], [0.0, 0.0, 24.45], [0.0, 2.23, 25.88], [0.0, 2.24, 28.17], [0.0, 0.0, 29.21], [0.03, 0.03, 53.66], [1.97, 1.14, 52.16], [0.03, 2.26, 50.67], [0.03, 0.03, 47.57], [1.96, 1.15, 46.07], [0.03, 2.27, 44.57], [0.03, 0.03, 41.51], [1.96, 1.15, 40.01], [0.03, 2.27, 38.51], [0.01, 0.02, 35.39], [1.95, 1.14, 33.9], [0.01, 2.26, 32.4]], "relaxed_positions_A": [[1.94, 1.1, 6.82], [0.0, 2.22, 7.88], [0.0, 2.24, 10.16], [1.94, 1.12, 11.6], [1.94, 3.36, 13.03], [0.0, 0.0, 15.31], [1.94, 1.12, 16.37], [1.94, 3.36, 19.68], [1.94, 1.12, 20.74], [1.94, 1.12, 23.02], [0.0, 0.0, 24.45], [0.0, 2.24, 25.89], [0.0, 2.24, 28.17], [0.0, 0.0, 29.22], [0.02, 0.02, 53.66], [1.96, 1.13, 52.17], [0.02, 2.26, 50.67], [0.02, 0.03, 47.57], [1.96, 1.15, 46.07], [0.02, 2.26, 44.57], [0.02, 0.03, 41.51], [1.96, 1.15, 40.01], [0.02, 2.26, 38.51], [0.01, 0.02, 35.42], [1.95, 1.14, 33.91], [0.01, 2.25, 32.41]], "largest_force_eV_per_A": 0.01}, "notes_on_the_results": {"warnings": ["In the slab of HfSe₂, the elements' potentials have shifted from the bulk's by amounts that differ by 0.26 eV, and their mean places its edges."]}, "run_times": ["structure search with the learned potential PET-MAD and D3 (26 atoms): 100 s on 16 vCPUs (AMD EPYC).", "r²SCAN+rVV10 potentials and edges of a bulk crystal in our DFT code, 2 runs (3 to 7 atoms): 3 to 10 s each on 16 vCPUs (AMD EPYC).", "HSE06 band edges of a bulk crystal in our DFT code, 2 runs (3 to 7 atoms): 6 to 10 s each on 16 vCPUs (AMD EPYC).", "r²SCAN+rVV10 relaxation of a slab in our DFT code, 3 runs (12 to 26 atoms): 33 to 125 s each on 16 vCPUs (AMD EPYC).", "r²SCAN+rVV10 single point of a slab in our DFT code, 3 runs (12 to 26 atoms): 7 to 30 s each on 16 vCPUs (AMD EPYC, Intel Xeon)."]}